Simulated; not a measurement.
{"series": "Paramagnetic pairs with As on a site of N in wurtzite GaN, at the charge +2", "what_changes": "its partner (a small v is a vacancy)", "about": "These values are gathered from the members' own records, and the series may have further members that aren't given here. A pair of members is compared in the methods that have both. The methods disagree on it if two put it in opposite orders, each by more than any stated margin, and it's otherwise too close to tell if one is within that margin. Signs are counted likewise. A percentage is null where the mean size is within the margin. Agreement between methods doesn't show that they're right.", "quantities": [{"quantity": "the principal hyperfine coupling of ⁶⁹Ga, for the shell and along the axis where it's largest in HSE06, in MHz", "methods_and_checks": ["These are calculated by DFT in VASP, in HSE06, a dielectric-dependent PBE0, r²SCAN and PBEsol, all at HSE06's static structure, with no spin–orbit coupling. Even in the hybrids, a small isotropic part can be off by tens of per cent or more for that reason, as each record's tests on radicals show. Each cell has one k-point. For the same spin density a coupling goes as 1/S. Against measured couplings, HSE06's median error in size was 7% for nuclei other than transition-metal guests' own, which passed our check, and 39% for those, which missed it: d³ and d⁵ ions were too small, and the d⁷ and d⁸ ions of Co, Ni and Cu too large."], "members": [{"member": "Ca_Ga, S = 1/2", "note": "In PBEsol this coupling differs between the one k-point and a mesh by 13% of the larger.", "HSE06": 27.1, "DD-PBE0": 28.7, "r²SCAN": 25.0, "PBEsol": 42.7}, {"member": "Fe_Ga, S = 5/2", "note": "another state is lower. In PBEsol this coupling differs between the one k-point and a mesh by 10% of the larger.", "HSE06": -20.4, "DD-PBE0": -18.8, "r²SCAN": -16.0, "PBEsol": -8.87}, {"member": "Mn_Ga, S = 1", "HSE06": 34.9, "DD-PBE0": 34.3, "r²SCAN": 37.3, "PBEsol": 37.1}, {"member": "Sc_Ga, S = 1", "HSE06": -95.8, "DD-PBE0": -87.0, "r²SCAN": -80.4, "PBEsol": -46.0}], "agreement": {"margin": 1.0, "all methods": {"on_each_member's_sign": {"agree": 4, "disagree": 0}, "on_each_pair's_order": {"agree": 5, "disagree": 1}}, "DD-PBE0 against HSE06": {"on_each_member's_sign": {"agree": 4, "disagree": 0}, "on_each_pair's_order": {"agree": 6, "disagree": 0}, "mean_difference": 2.85, "mean_absolute_difference_as_percent_of_the_mean_size": 7.1, "mean_absolute_difference_in_changes_between_members_as_percent_of_their_mean_size": 6.4}, "r²SCAN against HSE06": {"on_each_member's_sign": {"agree": 4, "disagree": 0}, "on_each_pair's_order": {"agree": 6, "disagree": 0}, "mean_difference": 5.02, "mean_absolute_difference_as_percent_of_the_mean_size": 13.6, "mean_absolute_difference_in_changes_between_members_as_percent_of_their_mean_size": 12.4}, "PBEsol against HSE06": {"on_each_member's_sign": {"agree": 4, "disagree": 0}, "on_each_pair's_order": {"agree": 5, "disagree": 1}, "mean_difference": 19.8, "mean_absolute_difference_as_percent_of_the_mean_size": 44.4, "mean_absolute_difference_in_changes_between_members_as_percent_of_their_mean_size": 33.4}}}, {"quantity": "the principal hyperfine coupling of ¹⁴N, for the shell and along the axis where it's largest in HSE06, in MHz", "methods_and_checks": ["These are calculated by DFT in VASP, in HSE06, a dielectric-dependent PBE0, r²SCAN and PBEsol, all at HSE06's static structure, with no spin–orbit coupling. Even in the hybrids, a small isotropic part can be off by tens of per cent or more for that reason, as each record's tests on radicals show. Each cell has one k-point. For the same spin density a coupling goes as 1/S. Against measured couplings, HSE06's median error in size was 7% for nuclei other than transition-metal guests' own, which passed our check, and 39% for those, which missed it: d³ and d⁵ ions were too small, and the d⁷ and d⁸ ions of Co, Ni and Cu too large."], "members": [{"member": "Ca_Ga, S = 1/2", "HSE06": 17.4, "DD-PBE0": 17.0, "r²SCAN": 20.5, "PBEsol": 15.7}, {"member": "Fe_Ga, S = 5/2", "note": "another state is lower", "HSE06": 4.48, "DD-PBE0": 4.45, "r²SCAN": 5.92, "PBEsol": 3.97}, {"member": "Mn_Ga, S = 1", "HSE06": -9.97, "DD-PBE0": -7.88, "r²SCAN": -5.82, "PBEsol": -4.14}, {"member": "Sc_Ga, S = 1", "HSE06": 8.9, "DD-PBE0": 8.45, "r²SCAN": 9.76, "PBEsol": 6.93}], "agreement": {"margin": 1.0, "all methods": {"on_each_member's_sign": {"agree": 4, "disagree": 0}, "on_each_pair's_order": {"agree": 6, "disagree": 0}}, "DD-PBE0 against HSE06": {"on_each_member's_sign": {"agree": 4, "disagree": 0}, "on_each_pair's_order": {"agree": 6, "disagree": 0}, "mean_difference": 0.303, "mean_absolute_difference_as_percent_of_the_mean_size": 7.3, "mean_absolute_difference_in_changes_between_members_as_percent_of_their_mean_size": 9.2}, "r²SCAN against HSE06": {"on_each_member's_sign": {"agree": 4, "disagree": 0}, "on_each_pair's_order": {"agree": 6, "disagree": 0}, "mean_difference": 2.39, "mean_absolute_difference_as_percent_of_the_mean_size": 23.4, "mean_absolute_difference_in_changes_between_members_as_percent_of_their_mean_size": 13.3}, "PBEsol against HSE06": {"on_each_member's_sign": {"agree": 4, "disagree": 0}, "on_each_pair's_order": {"agree": 6, "disagree": 0}, "mean_difference": 0.413, "mean_absolute_difference_as_percent_of_the_mean_size": 24.6, "mean_absolute_difference_in_changes_between_members_as_percent_of_their_mean_size": 28.4}}}]}